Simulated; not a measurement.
{"formula": "YPd6Sn4", "space_group": "P-6m2", "property": "orbital make-up of the electronic states", "method": {"name": "r²SCAN, with Löwdin's projections of the states", "program": "our DFT code", "known_error": "In our tests on 61 crystals, our DFT code and VASP agreed within 0.05 eV on a centre and 1 point on a share nine times in ten, but another choice of orbitals often changes a share by 10 to 60% of itself, and typically moves a centre by 0.1 eV, or by 0.3 for an early metal's d and 0.7 for a metal's p."}, "notes": ["Our DFT code projects the states on free atoms' orbitals, made orthogonal by Löwdin's method, and our own script averages over energy, so counts and shares are approximate.", "A shell's centre is the mean energy of the middle 80% of its filled states, over all its element's atoms, and its marks are the means around their 10% and 90% points. Its count includes its share of the bonds, so a formally empty shell has one too.", "Energies are from the Fermi level, and states are counted down to −12 eV, or −17 for Y 4d, Sn 5s and Sn 5p. A shell may have gaps between its marks, so its centre is a mean and needn't be a level. Weight in a distant band can pull a mark far out, and the centre too.", "Densities of states are of both spins, and are converged to about 5%, except beside narrow peaks and in dips. Those at the Fermi level are averaged over about 0.1 eV, so beside a steep edge they take in its tail.", "The rest of the states lies in shells that aren't named, such as most elements' outer s, or in no orbital, as between the atoms. Most metals' empty p shells aren't projected on, so their neighbours' counts and shares take in part of that weight.", "The d shell of Y is wide enough to take in part of the neighbours' states, so its weight in the filled states and at the Fermi level can be too high.", "These states are calculated without spin–orbit coupling, which would split Sn 5p."], "values": {"filled_shells": {"Y 4d": {"electrons_per_atom": 2.0, "centre_eV": -2.36, "lower_mark_eV": -6.8, "upper_mark_eV": -0.3}, "Pd 4d": {"electrons_per_atom": 9.3, "centre_eV": -3.43, "lower_mark_eV": -5.0, "upper_mark_eV": -2.0}, "Sn 5s": {"electrons_per_atom": 1.4, "centre_eV": -8.14, "lower_mark_eV": -9.9, "upper_mark_eV": -2.5}, "Sn 5p": {"electrons_per_atom": 2.7, "centre_eV": -3.63, "lower_mark_eV": -6.1, "upper_mark_eV": -0.7}}, "states_at_the_fermi_level_per_eV_per_atom": 0.55, "mean_states_per_eV_per_atom_in_ranges_from_the_fermi_level": {"−1.5 to 0 eV": 0.39, "−0.3 to 0 eV": 0.34, "0 to 0.3 eV": 0.54, "0 to 1.5 eV": 0.37}, "shares_at_the_fermi_level_percent": {"Sn 5p": 36, "Pd 4d": 31, "Y 4d": 20, "Sn 5s": 4, "the rest": 8}, "states_at_the_fermi_level_per_eV_per_atom_of_its_element": {"Y 4d": 1.2, "Pd 4d": 0.31, "Sn 5s": 0.058, "Sn 5p": 0.54}}, "structure": {"cell": {"a": 7.672, "c": 4.113}, "sites": [["Y", "1a", 0, 0, 0], ["Pd", "3j", 0.5368, 0.4632, 0], ["Pd", "3k", 0.2014, 0.7986, 0.5], ["Sn", "1c", "1/3", "2/3", 0], ["Sn", "3k", 0.8101, 0.1899, 0.5]], "relaxed_in": "r²SCAN", "starting_structure": "a guess, made by putting other elements into a known structure and scaling its cell"}, "ground_state": {"method": "r²SCAN", "program": "our DFT code", "energy_above_hull_meV_per_atom": 45, "magnetic_order": "none"}, "notes_on_the_results": {"notes": ["Within 1.5 eV of the Fermi level the density of states, per eV and atom and averaged over about 0.1 eV, is highest (0.61) at +0.10 eV. It stays above half of that from −0.18 to +0.53 eV. Within 1.5 eV of the Fermi level it is lowest (0.25) at +0.85 eV."]}, "run_times": {"this_property": ["Our DFT code, r²SCAN single point with density of states (11 atoms, 324 k-points, 1,600-point k-mesh for the density of states): 25 s on 16 vCPUs (AMD EPYC)."]}}